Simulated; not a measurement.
{"formula": "GdPo", "space_group": "P-6m2", "property": "orbital make-up of the electronic states", "method": {"name": "r²SCAN+rVV10, with Löwdin's projections of the states", "program": "our DFT code", "known_error": "In our tests on 61 crystals, our DFT code and VASP agreed within 0.05 eV on a centre and 1 point on a share nine times in ten, but another choice of orbitals often changes a share by 10 to 60% of itself, and typically moves a centre by 0.1 eV, or by 0.3 for an early metal's d and 0.7 for a metal's p."}, "notes": ["Our DFT code projects the states on free atoms' orbitals, made orthogonal by Löwdin's method, and our own script averages over energy, so counts and shares are approximate.", "A shell's centre is the mean energy of the middle 80% of its filled states, over all its element's atoms, and its marks are the means around their 10% and 90% points. Its count includes its share of the bonds, so a formally empty shell has one too.", "r²SCAN puts Gd's filled 4f states about 3 eV too high, and its empty ones too low.", "Energies are from the Fermi level, and states are counted down to −12 eV, or −17 for Gd 5d and Po 6p. A shell may have gaps between its marks, so its centre is a mean and needn't be a level. Weight in a distant band can pull a mark far out, and the centre too.", "Densities of states are of both spins, and are converged to about 5%, except beside narrow peaks and in dips. Those at the Fermi level are averaged over about 0.1 eV, so beside a steep edge they take in its tail.", "The rest of the states lies in shells that aren't named, such as most elements' outer s, or in no orbital, as between the atoms. Most metals' empty p shells aren't projected on, so their neighbours' counts and shares take in part of that weight.", "The d shell of Gd is wide enough to take in part of the neighbours' states, so its weight in the filled states and at the Fermi level can be too high.", "These states are calculated without spin–orbit coupling, which would split Gd 4f and Po 6p.", "The remaining notes are on the crystal's structure and ground state.", "Two compounds that might be among its lowest competing phases, Gd₈Po₃ (structure by analogy, space group C2/m, with 44 atoms in its primitive cell) and Gd₂Po (structure by analogy, space group Pnma, with 36 atoms in its primitive cell), went uncalculated, so the energy above the hull may be too low.", "Rough estimates, from structures that learned potentials relaxed, put some other structures of this formula higher, and DFT didn't calculate them.", "Nearly all the compounds of Po from which the hull is built are copies of like elements' compounds, so a missing competing phase is likelier than usual."], "caution": "The crystal's structure or ground state is in some doubt; see the notes after the results.", "structure": {"cell": {"a": 4.198, "c": 4.215}, "sites": [["Gd", "1a", 0, 0, 0], ["Po", "1d", "1/3", "2/3", 0.5]], "relaxed_in": "r²SCAN+rVV10", "starting_structure": "a guess, made by putting other elements into another crystal's structure, with its cell estimated from like compounds, by learned potentials and a fit to DFT's volumes"}, "values": {"filled_shells": {"Gd 5d": {"electrons_per_atom": 2.2, "centre_eV": -2.72, "lower_mark_eV": -8.3, "upper_mark_eV": -0.7}, "Gd 4f": {"electrons_per_atom": 7.0, "centre_eV": -6.46, "lower_mark_eV": -6.5, "upper_mark_eV": -6.4}, "Po 6p": {"electrons_per_atom": 4.4, "centre_eV": -3.66, "lower_mark_eV": -5.1, "upper_mark_eV": -2.4}}, "states_at_the_fermi_level_per_eV_per_atom": 0.13, "mean_states_per_eV_per_atom_in_ranges_from_the_fermi_level": {"−1.5 to 0 eV": 0.33, "−0.3 to 0 eV": 0.1, "0 to 0.3 eV": 0.22, "0 to 1.5 eV": 2.96}, "shares_at_the_fermi_level_percent": {"Gd 5d": 83, "Gd 4f": 5, "Po 6p": 4, "the rest": 8}, "states_at_the_fermi_level_per_eV_per_atom_of_its_element": {"Gd 5d": 0.21, "Gd 4f": 0.013, "Po 6p": 0.01}}, "ground_state": {"method": "r²SCAN+rVV10", "program": "our DFT code", "energy_above_hull_meV_per_atom": 0, "magnetic_order": "ferromagnetic"}, "notes_on_the_results": {"notes": ["Within 1.5 eV of the Fermi level the density of states, per eV and atom and averaged over about 0.1 eV, is highest (13.65) at +0.75 eV. It stays above half of that from +0.63 to +0.88 eV. Within 1.5 eV of the Fermi level it is lowest (0.072) at the lower end of that range.", "The remaining notes are on the crystal's structure and ground state.", "r²SCAN+rVV10 can choose the wrong magnetic order in a metal."]}, "run_times": {"this_property": ["Our DFT code, r²SCAN+rVV10 single point with density of states (2 atoms, 900 k-points, 5,184-point k-mesh for the density of states, spin-polarised): 1.7 min on 4 vCPUs (Intel Xeon)."]}}